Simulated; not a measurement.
{"series": "added F, on bare HfN(100)", "what_changes": "the coverage", "about": "These values are gathered from the members' own records, and the series may have further members that aren't given here. A pair of members is compared in the methods that have both. The methods disagree on it if two put it in opposite orders, each by more than any stated margin, and it's otherwise too close to tell if one is within that margin. Signs are counted likewise. A percentage is null where the mean size is within the margin. Agreement between methods doesn't show that they're right.", "quantities": [{"quantity": "the mean energy of 1/2 F₂(g) → F(surface), in eV", "methods_and_checks": ["r²SCAN+rVV10, on the lowest structures that a search on learned potentials and DFT's relaxations found. A mean or a change counts from the starting surface. RPBE and rev-vdW-DF2 are single points on the r²SCAN+rVV10 structures and lattice, and of those only rev-vdW-DF2 has dispersion. The cell keeps the untreated lattice, so a modified layer can be strained. Energies have no zero-point, thermal or spin–orbit terms, and none is a barrier. These values haven't been checked against measurements."], "members": [{"member": "1.2 per nm², or 1/8 for each (1×1) cell of the unreconstructed face", "note": "The added atoms lie on the surface, and break none of its back bonds.", "r²SCAN+rVV10": -5.56, "RPBE": -5.01, "rev-vdW-DF2": -5.17}, {"member": "2.5 per nm², or 1/4 for each (1×1) cell of the unreconstructed face", "note": "The added atoms lie on the surface, and break none of its back bonds.", "r²SCAN+rVV10": -5.55, "RPBE": -4.99, "rev-vdW-DF2": -5.16}, {"member": "4.9 per nm², or 1/2 for each (1×1) cell of the unreconstructed face", "note": "The added atoms lie on the surface, and break none of its back bonds. Its own record lists a doubt.", "r²SCAN+rVV10": -5.5, "RPBE": -4.92, "rev-vdW-DF2": -5.1}, {"member": "7.4 per nm², or 3/4 for each (1×1) cell of the unreconstructed face", "note": "The added atoms lie on the surface, and break none of its back bonds. Its own record lists a doubt.", "r²SCAN+rVV10": -5.35, "RPBE": -4.76, "rev-vdW-DF2": -4.96}, {"member": "9.8 per nm², or 1 for each (1×1) cell of the unreconstructed face", "note": "Back bonds broken in the cell: 5. Added atoms that lie beneath a neighbour: 0. Atoms other than H, N, O, S and halogens that lie over 1.2 Å from the starting places that they best match: 1 Hf (up to 5.7 Å; 1 lifted by over 1.5 Å, and at most 2.6). New bonds among the surface's own atoms: 1 Hf–N. Its own record lists a doubt.", "r²SCAN+rVV10": -5.28, "RPBE": -4.69, "rev-vdW-DF2": -4.88}, {"member": "14.7 per nm², or 3/2 for each (1×1) cell of the unreconstructed face", "note": "Back bonds broken in the cell: 9. Added atoms that lie beneath a neighbour: 1. Atoms other than H, N, O, S and halogens that lie over 1.2 Å from the starting places that they best match: 2 Hf (up to 3.0 Å; 1 lifted by over 1.5 Å, and at most 2.5). Its own record lists a doubt.", "r²SCAN+rVV10": -5.05, "RPBE": -4.39, "rev-vdW-DF2": -4.64}, {"member": "19.6 per nm², or 2 for each (1×1) cell of the unreconstructed face", "note": "Back bonds broken in the cell: 16. Added atoms that lie beneath a neighbour: 8. Atoms other than H, N, O, S and halogens that lie over 1.2 Å from the starting places that they best match: 8 Hf (up to 4.4 Å; 8 lifted by over 1.5 Å, and at most 4.4). With so many moved, another matching of the atoms could give far fewer broken and new bonds. The added atoms have parted a group of 32 of its own atoms from the rest, so which atom came from where is unsure. Its own record lists a doubt.", "r²SCAN+rVV10": -4.85, "RPBE": -4.41, "rev-vdW-DF2": -4.49}, {"member": "29.4 per nm², or 3 for each (1×1) cell of the unreconstructed face", "note": "Back bonds broken in the cell: 34. Added atoms that lie beneath a neighbour: 10. Atoms other than H, N, O, S and halogens that lie over 1.2 Å from the starting places that they best match: 10 Hf (up to 5.9 Å; 6 lifted by over 1.5 Å, and at most 5.7). With so many moved, another matching of the atoms could give far fewer broken and new bonds. New bonds among the surface's own atoms: 2 Hf–N. Its own record lists a doubt.", "r²SCAN+rVV10": -4.55, "RPBE": -3.82, "rev-vdW-DF2": -4.13}], "agreement": {"margin": 0.03, "all methods": {"on_each_member's_sign": {"agree": 8, "disagree": 0}, "on_each_pair's_order": {"agree": 26, "disagree": 0, "too_close_to_tell": 2}}, "RPBE against r²SCAN+rVV10": {"on_each_member's_sign": {"agree": 8, "disagree": 0}, "on_each_pair's_order": {"agree": 26, "disagree": 0, "too_close_to_tell": 2}, "mean_difference": 0.587, "mean_absolute_difference_as_percent_of_the_mean_size": 11.3, "mean_absolute_difference_in_changes_between_members_as_percent_of_their_mean_size": 22.4}, "rev-vdW-DF2 against r²SCAN+rVV10": {"on_each_member's_sign": {"agree": 8, "disagree": 0}, "on_each_pair's_order": {"agree": 27, "disagree": 0, "too_close_to_tell": 1}, "mean_difference": 0.395, "mean_absolute_difference_as_percent_of_the_mean_size": 7.6, "mean_absolute_difference_in_changes_between_members_as_percent_of_their_mean_size": 4.7}}}, {"quantity": "the change of the work function, in eV", "methods_and_checks": [{"for": ["1.2 per nm², or 1/8 for each (1×1) cell of the unreconstructed face", "2.5 per nm², or 1/4 for each (1×1) cell of the unreconstructed face", "4.9 per nm², or 1/2 for each (1×1) cell of the unreconstructed face", "7.4 per nm², or 3/4 for each (1×1) cell of the unreconstructed face"], "about": "r²SCAN+rVV10, on the lowest structures that a search on learned potentials and DFT's relaxations found. A mean or a change counts from the starting surface. RPBE and rev-vdW-DF2 are single points on the r²SCAN+rVV10 structures and lattice, and of those only rev-vdW-DF2 has dispersion. The cell keeps the untreated lattice, so a modified layer can be strained. Energies have no zero-point, thermal or spin–orbit terms, and none is a barrier. These values haven't been checked against measurements."}, {"for": ["9.8 per nm², or 1 for each (1×1) cell of the unreconstructed face", "14.7 per nm², or 3/2 for each (1×1) cell of the unreconstructed face", "19.6 per nm², or 2 for each (1×1) cell of the unreconstructed face", "29.4 per nm², or 3 for each (1×1) cell of the unreconstructed face"], "about": "r²SCAN+rVV10, on the lowest structures that a search on learned potentials and DFT's relaxations found. A mean or a change counts from the starting surface. RPBE and rev-vdW-DF2 are single points on the r²SCAN+rVV10 structures and lattice, and of those only rev-vdW-DF2 has dispersion. The cell keeps the untreated lattice, so a modified layer can be strained. Energies have no zero-point, thermal or spin–orbit terms, and none is a barrier. These values haven't been checked against measurements. A rebuilt layer's shift of levels depends on the structure that its search ended in, which all the methods share. In 76 such layers a second search moved it by a mean 22% (0.24 eV) in r²SCAN+rVV10, and by up to 2 eV, with a change of sign. It moved 78 plain overlayers' shifts by a mean 4%, and seven of those by 0.05 to 0.5 eV."}], "members": [{"member": "1.2 per nm², or 1/8 for each (1×1) cell of the unreconstructed face", "r²SCAN+rVV10": 0.53, "RPBE": 0.6, "rev-vdW-DF2": 0.55}, {"member": "2.5 per nm², or 1/4 for each (1×1) cell of the unreconstructed face", "r²SCAN+rVV10": 1.21, "RPBE": 1.29, "rev-vdW-DF2": 1.18}, {"member": "4.9 per nm², or 1/2 for each (1×1) cell of the unreconstructed face", "note": "Its own record lists a doubt.", "r²SCAN+rVV10": 2.62, "RPBE": 2.68, "rev-vdW-DF2": 2.48}, {"member": "7.4 per nm², or 3/4 for each (1×1) cell of the unreconstructed face", "note": "Its own record lists a doubt.", "r²SCAN+rVV10": 3.63, "RPBE": 3.65, "rev-vdW-DF2": 3.42}, {"member": "9.8 per nm², or 1 for each (1×1) cell of the unreconstructed face", "note": "Its own record lists a doubt.", "r²SCAN+rVV10": 2.67, "RPBE": 2.73, "rev-vdW-DF2": 2.5}, {"member": "14.7 per nm², or 3/2 for each (1×1) cell of the unreconstructed face", "note": "Its own record lists a doubt.", "r²SCAN+rVV10": 3.31, "RPBE": 3.31, "rev-vdW-DF2": 3.09}, {"member": "19.6 per nm², or 2 for each (1×1) cell of the unreconstructed face", "note": "Its own record lists a doubt.", "r²SCAN+rVV10": 4.69, "RPBE": 4.66, "rev-vdW-DF2": 4.38}, {"member": "29.4 per nm², or 3 for each (1×1) cell of the unreconstructed face", "note": "Its own record lists a doubt.", "r²SCAN+rVV10": 4.53, "RPBE": 4.41, "rev-vdW-DF2": 4.14}], "agreement": {"margin": 0.03, "all methods": {"on_each_member's_sign": {"agree": 8, "disagree": 0}, "on_each_pair's_order": {"agree": 27, "disagree": 0, "too_close_to_tell": 1}}, "RPBE against r²SCAN+rVV10": {"on_each_member's_sign": {"agree": 8, "disagree": 0}, "on_each_pair's_order": {"agree": 28, "disagree": 0}, "mean_difference": 0.0175, "mean_absolute_difference_as_percent_of_the_mean_size": 1.9, "mean_absolute_difference_in_changes_between_members_as_percent_of_their_mean_size": 4.3}, "rev-vdW-DF2 against r²SCAN+rVV10": {"on_each_member's_sign": {"agree": 8, "disagree": 0}, "on_each_pair's_order": {"agree": 27, "disagree": 0, "too_close_to_tell": 1}, "mean_difference": -0.181, "mean_absolute_difference_as_percent_of_the_mean_size": 6.4, "mean_absolute_difference_in_changes_between_members_as_percent_of_their_mean_size": 9.2}}}, {"quantity": "the energy to take off HfF(g), in eV", "methods_and_checks": ["r²SCAN+rVV10. Each value is one local removal from the lowest structure that a search found, with ligands from within 5 Å. What stays behind was only relaxed, so a value is an upper bound, and can jump by several eV between members with the atom that was within reach and how well its hole heals. All the methods share those structures, so their agreement doesn't make such a jump a trend in etching. None has been checked against a measurement. RPBE and rev-vdW-DF2 are single points on the r²SCAN+rVV10 structures and lattice, and of those only rev-vdW-DF2 has dispersion. The cell keeps the untreated lattice, so a modified layer can be strained. Energies have no zero-point, thermal or spin–orbit terms, and none is a barrier."], "members": [{"member": "1.2 per nm², or 1/8 for each (1×1) cell of the unreconstructed face", "note": "Bonds cut: 5 Hf–N. It had 1 of its 1 ligand already.", "r²SCAN+rVV10": 8.13, "RPBE": 6.77, "rev-vdW-DF2": 7.86}, {"member": "2.5 per nm², or 1/4 for each (1×1) cell of the unreconstructed face", "note": "Bonds cut: 5 Hf–N. It had 1 of its 1 ligand already.", "r²SCAN+rVV10": 8.02, "RPBE": 6.59, "rev-vdW-DF2": 7.74}, {"member": "4.9 per nm², or 1/2 for each (1×1) cell of the unreconstructed face", "note": "Bonds cut: 5 Hf–N and 1 Hf–F. It had none of its 1 ligand, and took 1 from other atoms. Its own record lists a doubt.", "r²SCAN+rVV10": 7.83, "RPBE": 6.34, "rev-vdW-DF2": 7.57}, {"member": "7.4 per nm², or 3/4 for each (1×1) cell of the unreconstructed face", "note": "Bonds cut: 5 Hf–N. It had 1 of its 1 ligand already. Its own record lists a doubt.", "r²SCAN+rVV10": 7.41, "RPBE": 5.79, "rev-vdW-DF2": 7.16}, {"member": "9.8 per nm², or 1 for each (1×1) cell of the unreconstructed face", "note": "Bonds cut: 5 Hf–N. It had 1 of its 1 ligand already. Its own record lists a doubt.", "r²SCAN+rVV10": 7.83, "RPBE": 6.28, "rev-vdW-DF2": 7.6}, {"member": "14.7 per nm², or 3/2 for each (1×1) cell of the unreconstructed face", "note": "Bonds cut: 1 Hf–N and 5 Hf–F. It had 1 of its 1 ligand already. Its own record lists a doubt.", "r²SCAN+rVV10": 7.77, "RPBE": 6.24, "rev-vdW-DF2": 7.51}, {"member": "19.6 per nm², or 2 for each (1×1) cell of the unreconstructed face", "note": "Bonds cut: 5 Hf–N. It had 1 of its 1 ligand already. Its own record lists a doubt.", "r²SCAN+rVV10": 7.83, "RPBE": 6.19, "rev-vdW-DF2": 7.56}, {"member": "29.4 per nm², or 3 for each (1×1) cell of the unreconstructed face", "note": "Bonds cut: 4 Hf–F and 3 Hf–N. It had 1 of its 1 ligand already. Its own record lists a doubt.", "r²SCAN+rVV10": 12.44, "RPBE": 9.15, "rev-vdW-DF2": 11.11}], "agreement": {"margin": 0.03, "all methods": {"on_each_member's_sign": {"agree": 8, "disagree": 0}, "on_each_pair's_order": {"agree": 24, "disagree": 1, "too_close_to_tell": 3}}, "RPBE against r²SCAN+rVV10": {"on_each_member's_sign": {"agree": 8, "disagree": 0}, "on_each_pair's_order": {"agree": 24, "disagree": 1, "too_close_to_tell": 3}, "mean_difference": -1.74, "mean_absolute_difference_as_percent_of_the_mean_size": 20.7, "mean_absolute_difference_in_changes_between_members_as_percent_of_their_mean_size": 39.8}, "rev-vdW-DF2 against r²SCAN+rVV10": {"on_each_member's_sign": {"agree": 8, "disagree": 0}, "on_each_pair's_order": {"agree": 25, "disagree": 0, "too_close_to_tell": 3}, "mean_difference": -0.394, "mean_absolute_difference_as_percent_of_the_mean_size": 4.7, "mean_absolute_difference_in_changes_between_members_as_percent_of_their_mean_size": 21.0}}}, {"quantity": "the energy to take off HfF₄(g), in eV", "methods_and_checks": ["r²SCAN+rVV10. Each value is one local removal from the lowest structure that a search found, with ligands from within 5 Å. What stays behind was only relaxed, so a value is an upper bound, and can jump by several eV between members with the atom that was within reach and how well its hole heals. All the methods share those structures, so their agreement doesn't make such a jump a trend in etching. None has been checked against a measurement. RPBE and rev-vdW-DF2 are single points on the r²SCAN+rVV10 structures and lattice, and of those only rev-vdW-DF2 has dispersion. The cell keeps the untreated lattice, so a modified layer can be strained. Energies have no zero-point, thermal or spin–orbit terms, and none is a barrier."], "members": [{"member": "4.9 per nm², or 1/2 for each (1×1) cell of the unreconstructed face", "note": "Bonds cut: 5 Hf–N and 4 Hf–F. It had none of its 4 ligands, and took 4 from other atoms. Its own record lists a doubt.", "r²SCAN+rVV10": 6.12, "RPBE": 4.19, "rev-vdW-DF2": 5.41}, {"member": "7.4 per nm², or 3/4 for each (1×1) cell of the unreconstructed face", "note": "Bonds cut: 5 Hf–N and 3 Hf–F. It had 1 of its 4 ligands, and took 3 from other atoms. Its own record lists a doubt.", "r²SCAN+rVV10": 4.98, "RPBE": 2.86, "rev-vdW-DF2": 4.3}, {"member": "9.8 per nm², or 1 for each (1×1) cell of the unreconstructed face", "note": "Bonds cut: 1 Hf–N and 4 Hf–F. It had 4 of its 4 ligands already. Its own record lists a doubt.", "r²SCAN+rVV10": 4.46, "RPBE": 2.25, "rev-vdW-DF2": 3.7}, {"member": "14.7 per nm², or 3/2 for each (1×1) cell of the unreconstructed face", "note": "Bonds cut: 1 Hf–N and 9 Hf–F. It had 4 of its 4 ligands, but by the net change it left 2 of those behind, and took 2 from other atoms. Its own record lists a doubt.", "r²SCAN+rVV10": 3.74, "RPBE": 0.53, "rev-vdW-DF2": 2.75}, {"member": "19.6 per nm², or 2 for each (1×1) cell of the unreconstructed face", "note": "Bonds cut: 5 Hf–N and 3 Hf–F. It had 1 of its 4 ligands, and took 3 from other atoms. Its own record lists a doubt.", "r²SCAN+rVV10": 4.32, "RPBE": 2.15, "rev-vdW-DF2": 3.71}, {"member": "29.4 per nm², or 3 for each (1×1) cell of the unreconstructed face", "note": "Bonds cut: 1 Hf–N and 6 Hf–F. It had 4 of its 4 ligands, but by the net change it left 1 of those behind, and took 1 from other atoms. Its own record lists a doubt.", "r²SCAN+rVV10": 3.57, "RPBE": -0.19, "rev-vdW-DF2": 2.36}], "agreement": {"margin": 0.03, "all methods": {"on_each_member's_sign": {"agree": 5, "disagree": 1}, "on_each_pair's_order": {"agree": 14, "disagree": 0, "too_close_to_tell": 1}}, "RPBE against r²SCAN+rVV10": {"on_each_member's_sign": {"agree": 5, "disagree": 1}, "on_each_pair's_order": {"agree": 15, "disagree": 0}, "mean_difference": -2.57, "mean_absolute_difference_as_percent_of_the_mean_size": 56.6, "mean_absolute_difference_in_changes_between_members_as_percent_of_their_mean_size": 75.0}, "rev-vdW-DF2 against r²SCAN+rVV10": {"on_each_member's_sign": {"agree": 6, "disagree": 0}, "on_each_pair's_order": {"agree": 14, "disagree": 0, "too_close_to_tell": 1}, "mean_difference": -0.827, "mean_absolute_difference_as_percent_of_the_mean_size": 18.2, "mean_absolute_difference_in_changes_between_members_as_percent_of_their_mean_size": 24.0}}}, {"quantity": "the energy to take off NF₃(g), in eV", "methods_and_checks": ["r²SCAN+rVV10. Each value is one local removal from the lowest structure that a search found, with ligands from within 5 Å. What stays behind was only relaxed, so a value is an upper bound, and can jump by several eV between members with the atom that was within reach and how well its hole heals. All the methods share those structures, so their agreement doesn't make such a jump a trend in etching. None has been checked against a measurement. RPBE and rev-vdW-DF2 are single points on the r²SCAN+rVV10 structures and lattice, and of those only rev-vdW-DF2 has dispersion. The cell keeps the untreated lattice, so a modified layer can be strained. Energies have no zero-point, thermal or spin–orbit terms, and none is a barrier."], "members": [{"member": "7.4 per nm², or 3/4 for each (1×1) cell of the unreconstructed face", "note": "Bonds cut: 5 Hf–N and 3 Hf–F. It had none of its 3 ligands, and took 3 from other atoms. With the rest in its lowest known form it would be 16.94 eV in r²SCAN+rVV10, by a run with a doubt. Its own record lists a doubt.", "r²SCAN+rVV10": 17.63, "RPBE": 15.2, "rev-vdW-DF2": 16.25}, {"member": "9.8 per nm², or 1 for each (1×1) cell of the unreconstructed face", "note": "Bonds cut: 4 Hf–N and 3 Hf–F. It had none of its 3 ligands, and took 3 from other atoms. Its own record lists a doubt.", "r²SCAN+rVV10": 18.05, "RPBE": 15.76, "rev-vdW-DF2": 16.64}, {"member": "14.7 per nm², or 3/2 for each (1×1) cell of the unreconstructed face", "note": "Bonds cut: 6 Hf–F and 4 Hf–N. It had none of its 3 ligands, and took 3 from other atoms. Its own record lists a doubt.", "r²SCAN+rVV10": 15.05, "RPBE": 12.15, "rev-vdW-DF2": 13.25}, {"member": "19.6 per nm², or 2 for each (1×1) cell of the unreconstructed face", "note": "Bonds cut: 5 Hf–N and 3 Hf–F. It had none of its 3 ligands, and took 3 from other atoms. Its own record lists a doubt.", "r²SCAN+rVV10": 17.47, "RPBE": 15.13, "rev-vdW-DF2": 16.17}, {"member": "29.4 per nm², or 3 for each (1×1) cell of the unreconstructed face", "note": "Bonds cut: 4 Hf–N and 6 Hf–F. It had none of its 3 ligands, and took 3 from other atoms. Its own record lists a doubt.", "r²SCAN+rVV10": 14.15, "RPBE": 10.39, "rev-vdW-DF2": 12.57}], "agreement": {"margin": 0.03, "all methods": {"on_each_member's_sign": {"agree": 5, "disagree": 0}, "on_each_pair's_order": {"agree": 10, "disagree": 0}}, "RPBE against r²SCAN+rVV10": {"on_each_member's_sign": {"agree": 5, "disagree": 0}, "on_each_pair's_order": {"agree": 10, "disagree": 0}, "mean_difference": -2.74, "mean_absolute_difference_as_percent_of_the_mean_size": 16.7, "mean_absolute_difference_in_changes_between_members_as_percent_of_their_mean_size": 33.7}, "rev-vdW-DF2 against r²SCAN+rVV10": {"on_each_member's_sign": {"agree": 5, "disagree": 0}, "on_each_pair's_order": {"agree": 10, "disagree": 0}, "mean_difference": -1.49, "mean_absolute_difference_as_percent_of_the_mean_size": 9.1, "mean_absolute_difference_in_changes_between_members_as_percent_of_their_mean_size": 11.6}}}]}